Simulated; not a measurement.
{"property": "local vibrational modes of a defect", "host": "wurtzite ZnO", "formula": "ZnO", "defect": "S on a site of O paired with Sn on a site of Zn", "symbol": "S_O–Sn_Zn", "charge": "+2", "space_group_of_the_host": "P6_3mc", "series": ["Local modes of S on a site of O paired with another defect, in wurtzite ZnO", "Local modes of S_O–Sn_Zn in wurtzite ZnO, by charge", "Local modes of S_O–Sn_Zn(+2) across hosts"], "method": "Every value is calculated by DFT, and not measured, in the plane-wave PAW program VASP 6.6.1, and is in the meta-GGA r²SCAN unless it's under another method's name. The cell has 72 sites, on the lattice of r²SCAN in our DFT code, with one mean-value k-point, a cutoff of 500 eV and the PAW files O_GW_new, S_GW, Sn_d and Zn_GW. Its charge has a uniform background, and its forces no correction for that. Each run began with a rough one in PBEsol, from neutral atoms, whose mismatch in charge can set off a BRMIX warning there. The form and spin that it starts from were the lowest at this charge in HSE06, in a search of many sites, shapes and spins in our DFT code, on an earlier build, in which this charge is stable for some Fermi levels. That leaves out states whose carrier spreads into the host's bands. Such a search misses a lower form in about 4% of cases. r²SCAN relaxed that start, and moved the light atom (S#1) by ±0.02 Å along three axes. The other force constants began as the perfect supercell's in r²SCAN, with guessed springs for new bonds. Those that a local mode needs were then calculated, by further moves along it, until at least 95% of it lay along calculated moves. That analysis is by our own code. To compare methods, the screened hybrid HSE06 and the GGAs PBEsol and RPBE were each set to relax the defect in that cell, and to move it there along the highest of those modes, up to three (only the highest of a degenerate set), allowing for a small change in their shape. All keep that one lattice. Each method's own would change its values. There is no dispersion term, spin–orbit coupling, temperature or zero-point expansion of the lattice.", "lab_check": "For modes of heavier atoms, r²SCAN passed a check against 45 measured lines in semiconductors, with none in an oxide. It found no mode for one. Its harmonic values of the rest were 2.0% off on average and 9% at worst, and its changes between defects in one host were 8% off, with the right sign in 269 of the 270 that were over 3%. HSE06 was about 2% off, and PBEsol and RPBE 3 to 4% too low. Over both H and heavier atoms, 45 isotope shifts were 4.6% off. Most of the measured lines were read in abstracts, reviews and tables, and no mode in a gap of the host's bands was among them.", "known_error": "In 95 defects in oxides, nitrides and other crystals with wide gaps, a cell of about twice this size changed local modes by 0.5% on average and 2.6% at most, but for one that relaxed otherwise. A 2×2×2 k-mesh changed those of about 120 defects by 0.2% on average and 3% at most. Harder PAW files at 950 eV changed 115 defects' modes by 0.5% on average and 7% at most. Moving every atom changed three defects' by at most 0.2%. A mode near a band's edge can count as local in one cell and not in another, and one can be missed if it's weakly localised, above all in a gap, or if it lies mostly on a displaced neighbour. Under 1,000 cm⁻¹ HSE06's values, which come from its forces, are now and then rough. ", "definitions": "A local mode here lies outside the perfect crystal's phonon bands (over 1% above their top, or in a gap and 2.5% clear of them), and has at least 30% of its kinetic energy on the light atoms and their neighbours. The defect's other atoms may have modes of their own, which are given apart, and only where they were calculated and lie over 2% above the bands. The point group is that of the atoms within about 3 Å of the defect, to 0.05 Å. Modes that it makes degenerate are given as one, at their mean, since the cell's shape and its k-points can split them, and can lower the point group too. Wavenumbers are harmonic unless they're called anharmonic, and are for each element's commonest isotope. Whether a mode shows in infrared absorption or Raman scattering isn't calculated. A light atom's force constants and own wavenumbers are with every other atom held, along its three principal axes, and aren't lines of a spectrum. Its quartiles are those of the wavenumbers among which its kinetic energy along that axis is shared once all atoms move. Inside the host's bands these are rough, since they rest mostly on the perfect crystal's force constants, and are no sharp lines. A small v is a vacancy.", "notes": ["The partly guessed force constants suggest a further mode above the host's bands, on the defect's other atoms, and higher than the local modes. It wasn't calculated, and may be false."], "structure_in_r²SCAN": {"shape": "One S lies on a 4-fold site of O, with 3 Zn at 2.29 Å and 1 Sn at 2.43 Å. One Sn lies 0.52 Å from a 4-fold site of Zn, with 4 O at 2.00 to 2.16 Å and 1 S at 2.43 Å. Those two atoms are 2.43 Å apart. Of the host's other atoms, these have drawn apart: Zn–O from 1.98 to 2.80 Å.", "point_group": "C3v", "atoms_Å": {"S#1": "0.000 0.000 0.000", "Zn#2": "0.000 -2.151 0.785", "Zn#3": "-1.851 1.090 0.791", "Zn#4": "1.866 1.070 0.783", "Sn#5": "0.001 -0.011 -2.432"}, "largest_force_left_eV/Å": 0.003}, "electrons_in_r²SCAN": {"net_spin_μB": 0, "least_gap_within_one_spin_at_the_k_point_eV": 2.23, "energies_of_other_net_spins_above_it_unrelaxed_eV": {"2 μB": 2.21}}, "top_of_the_host's_phonon_bands_in_r²SCAN": "584 cm⁻¹, from the force constants of a perfect cell of 140 sites. Those lack the long-range field of the longest longitudinal optical waves, which may lie higher, or in a gap. Without that field a gap among the optical bands can also close, and a mode in it then isn't listed.", "local_modes": [{"r²SCAN_wavenumber_cm⁻¹": 341, "degeneracy": 1, "lies": "in the gap between the host's phonon bands, from 269 to 379 cm⁻¹", "motion": "It mainly stretches Sn#5–S#1.", "shares_of_its_kinetic_energy": {"S#1": 0.59, "Sn#5": 0.13}, "moves_for_a_longest_of_1": {"S#1": "-0.01 0.03 1.00", "Zn#2": "0.00 0.04 -0.09", "Zn#3": "0.05 -0.03 -0.09", "Zn#4": "-0.04 -0.02 -0.09", "Sn#5": "0.00 0.00 -0.24"}, "changes_of_bonds_with_those_moves": {"S#1–Zn#3": -0.45, "S#1–Zn#4": -0.42, "S#1–Zn#2": -0.39, "S#1–Sn#5": 1.24}, "direction_of_S#1's_move": "2° from the c axis", "isotopes_in_r²SCAN": [{"change": "³⁴S in place of ³²S at S#1", "wavenumber_cm⁻¹": 335, "shift_cm⁻¹": -6.3}], "by_method_cm⁻¹": {"r²SCAN": 341, "HSE06": 346, "PBEsol": 331, "RPBE": 350, "r²SCAN on a shifted 2×2×2 k-mesh": 340}, "methods'_range_as_%_of_their_mean": 5.6}, {"r²SCAN_wavenumber_cm⁻¹": 326, "degeneracy": 2, "split_in_this_cell_into_cm⁻¹": [327, 326], "lies": "in the gap between the host's phonon bands, from 269 to 379 cm⁻¹", "shares_of_its_kinetic_energy": {"S#1": 0.75, "Zn#2": 0.06, "Zn#3": 0.06, "Zn#4": 0.06}, "isotopes_in_r²SCAN": [{"change": "³⁴S in place of ³²S at S#1", "wavenumber_cm⁻¹": 319, "shift_cm⁻¹": -7.3}], "by_method_cm⁻¹": {"r²SCAN": 327, "HSE06": 330, "PBEsol": 322, "RPBE": 337, "r²SCAN on a shifted 2×2×2 k-mesh": 326}, "methods'_range_as_%_of_their_mean": 4.8}], "light_atoms_in_r²SCAN": [{"atom": "S#1", "neighbours_Å": {"Zn#3": 2.289, "Zn#4": 2.289, "Zn#2": 2.289, "Sn#5": 2.432}, "principal_axes": [{"axis": "0.00 0.01 1.00", "force_constant_eV/Å²": 13.8, "own_wavenumber_cm⁻¹": 342, "quartiles_cm⁻¹": [340, 340, 340]}, {"axis": "0.81 -0.59 0.01", "force_constant_eV/Å²": 11.3, "own_wavenumber_cm⁻¹": 310, "quartiles_cm⁻¹": [330, 330, 330]}, {"axis": "0.59 0.81 -0.01", "force_constant_eV/Å²": 11.3, "own_wavenumber_cm⁻¹": 310, "quartiles_cm⁻¹": [330, 330, 330]}]}], "bonds_by_method_Å": {"mean from S#1 to Zn#3, Zn#4 and Zn#2": {"r²SCAN": 2.289, "HSE06": 2.294, "PBEsol": 2.284, "RPBE": 2.271, "r²SCAN on a shifted 2×2×2 k-mesh": 2.289}}, "host_crystal": {"primitive_cell_Å": ["3.2354 0.0000 0.0000", "-1.6177 2.8020 0.0000", "0.0000 0.0000 5.2115"], "supercell_matrices": {"72 sites": [[-1, -3, -1], [1, 3, -1], [3, 0, -1]]}}, "run_times": ["r²SCAN relaxation, force constants and local modes, in VASP, in the small cell (72 atoms): 4,691 s on 16 vCPUs (AMD EPYC).", "HSE06 relaxation and displacements, in VASP, in the small cell (72 atoms): 3,919 s on 32 vCPUs (Intel Xeon).", "PBEsol relaxation and displacements, in VASP, in the small cell (72 atoms): 866 s on 16 vCPUs (AMD EPYC).", "RPBE relaxation and displacements, in VASP, in the small cell (72 atoms): 1,466 s on 16 vCPUs (AMD EPYC).", "r²SCAN relaxation and displacements, in VASP, in the small cell, on a 2×2×2 k-mesh (72 atoms): 2,412 s on 16 vCPUs (AMD EPYC).", "r²SCAN single point at another spin, in VASP, in the small cell (72 atoms): 381 s on 16 vCPUs (AMD EPYC)."]}